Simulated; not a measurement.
{"series": "Adsorption of TiCl4 on bare HfO₂, beyond DFT", "what_changes": "its form and face", "about": "These values are gathered from the members' own records, and the series may have further members that aren't given here. A pair of members is compared in the methods that have both. The methods disagree on it if two put it in opposite orders, each by more than any stated margin, and it's otherwise too close to tell if one is within that margin. Signs are counted likewise. A percentage is null where the mean size is within the margin. Agreement between methods doesn't show that they're right.", "quantities": [{"quantity": "adsorption energy, in eV", "methods_and_checks": ["Plane-wave PAW DFT, with one adsorbate in a periodic slab's cell. A learned potential proposed the poses, r²SCAN+rVV10 relaxed the best, and the other functionals took its lowest structure, which they relaxed again on metals and left as it was elsewhere, so another form may be lower in them. Each value is for the lowest structure found in which the adsorbate stays whole, counted from the clean slab and the free adsorbate, and is negative for binding. A member that reacted in every start, or in effect in its lowest structure, is missing. Reactions weren't searched for and no barrier was calculated, so a member with no remark on a lower product may be only metastable too. Members can also differ in their cell, as each one's coverage shows, and unlike surfaces in their slab's thickness and in how fully they're ended. The methods beyond DFT are single points on r²SCAN+rVV10's structures. The RPA takes the whole slab and PBEsol's orbitals, and rSE adds renormalised single excitations. A CCSD(T)-corrected value is RPA+rSE's on the slab, or failing that r²SCAN+rVV10's, plus CCSD(T)'s difference from it on a capped cluster."], "members": [{"member": "bare monoclinic HfO₂(-111)", "note": "0.8 per nm²; Ti bonded to the surface's O at 1.75 Å; in r²SCAN+rVV10 its class is unchecked against measurements; in RPA+rSE its class is unchecked against measurements", "RPA+rSE": -3.11, "RPA": -2.87, "r²SCAN+rVV10": -3.1, "rev-vdW-DF2": -2.56, "RPBE-D3": -2.26, "HSE06-D3": -3.38, "ωB97M-V": -3.31}, {"member": "bare monoclinic HfO₂(001)", "note": "0.9 per nm²; Ti bonded to the surface's O at 1.75 Å; counted from a metastable form of the clean slab; the search also met a lower product of a reaction, at -4.24 eV in r²SCAN+rVV10; in r²SCAN+rVV10 its class is unchecked against measurements; in RPA+rSE its class is unchecked against measurements", "RPA+rSE": -2.97, "RPA": -2.79, "r²SCAN+rVV10": -3.0, "rev-vdW-DF2": -2.4, "RPBE-D3": -2.03, "HSE06-D3": -3.27, "ωB97M-V": -3.14}], "agreement": {"margin": 0.05, "all methods": {"on_each_member's_sign": {"agree": 2, "disagree": 0}, "on_each_pair's_order": {"agree": 1, "disagree": 0}}, "RPA against RPA+rSE": {"on_each_member's_sign": {"agree": 2, "disagree": 0}, "on_each_pair's_order": {"agree": 1, "disagree": 0}, "mean_difference": 0.21, "mean_absolute_difference_as_percent_of_the_mean_size": 6.9, "mean_absolute_difference_in_changes_between_members_as_percent_of_their_mean_size": 42.9}, "r²SCAN+rVV10 against RPA+rSE": {"on_each_member's_sign": {"agree": 2, "disagree": 0}, "on_each_pair's_order": {"agree": 1, "disagree": 0}, "mean_difference": -0.01, "mean_absolute_difference_as_percent_of_the_mean_size": 0.7, "mean_absolute_difference_in_changes_between_members_as_percent_of_their_mean_size": 28.6}, "rev-vdW-DF2 against RPA+rSE": {"on_each_member's_sign": {"agree": 2, "disagree": 0}, "on_each_pair's_order": {"agree": 1, "disagree": 0}, "mean_difference": 0.56, "mean_absolute_difference_as_percent_of_the_mean_size": 18.4, "mean_absolute_difference_in_changes_between_members_as_percent_of_their_mean_size": 14.3}, "RPBE-D3 against RPA+rSE": {"on_each_member's_sign": {"agree": 2, "disagree": 0}, "on_each_pair's_order": {"agree": 1, "disagree": 0}, "mean_difference": 0.895, "mean_absolute_difference_as_percent_of_the_mean_size": 29.4, "mean_absolute_difference_in_changes_between_members_as_percent_of_their_mean_size": 64.3}, "HSE06-D3 against RPA+rSE": {"on_each_member's_sign": {"agree": 2, "disagree": 0}, "on_each_pair's_order": {"agree": 1, "disagree": 0}, "mean_difference": -0.285, "mean_absolute_difference_as_percent_of_the_mean_size": 9.4, "mean_absolute_difference_in_changes_between_members_as_percent_of_their_mean_size": 21.4}, "ωB97M-V against RPA+rSE": {"on_each_member's_sign": {"agree": 2, "disagree": 0}, "on_each_pair's_order": {"agree": 1, "disagree": 0}, "mean_difference": -0.185, "mean_absolute_difference_as_percent_of_the_mean_size": 6.1, "mean_absolute_difference_in_changes_between_members_as_percent_of_their_mean_size": 21.4}}}]}